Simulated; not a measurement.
{"subject": "The ideal tensile strength of the Σ3 (111)[1-10] symmetric tilt boundary of Mo (bcc), with O as an interstitial", "series": ["Tensile strength of the Σ3 (111)[1-10] symmetric tilt boundary of Mo (bcc) with guests, at 5.8 atoms per nm²", "Tensile strength of grain boundaries of Mo (bcc) with O"], "method": "Plane-wave PAW DFT in VASP 6.6.1 (our patched build, which its runs name), at 0 K, without vibrations or spin–orbit coupling. A periodic bicrystal is stretched along its boundaries' normal, with its width held at the bulk's and no shear strain, and its atoms are relaxed at each step. The strength is the highest normal stress on that path. r²SCAN, PBEsol and RPBE each have a path of their own, on their own lattice and with their own random shaking. The cell is too small for a crack or a dislocation to start locally, so this is an ideal strength, far above a real one. The cell has 30 sites, is 4.5 Å across at its narrowest, and has two equivalent boundaries about 14 Å apart. Their starting form was proposed by a search on potentials, relaxed by DFT in our DFT code, and scaled to VASP's lattice. Strains count from that clean cell's height. Each boundary has one O atom for every 0.17 nm², started at the site that was lowest for it in a wider cell, though another may be lower at this coverage. Whether so much would gather there isn't tested. A large guest's path starts compressed, and that of a small one on a site may start stretched. The clean boundary is pulled in the same cell, which may be wider than its smallest repeat, and so weaker. The steps are of 3% strain, until the stress has fallen by a fifth, or for three steps after its highest. A bicrystal goes on past such a fall while it has slid more than it has opened, and for up to six steps after its highest while its stress is rising again. In r²SCAN, PBEsol and RPBE the boundary with O was also taken on to at least 30% strain, and wherever those rules would have stopped it, the next step wasn't cut short for a low stress. Two more, of 1.5% and 0.75%, then start from the highest point so far, and from any earlier peak that it fell a fifth from. Each step's start is shaken by 0.02 Å, and relaxed without symmetry, by an optimiser of ours, to 0.008 eV/Å, or until its stress is 30% under the highest. So a stress that is marked as not fully relaxed shows only where we stopped, and might have fallen to nothing. No test for saddles follows, and the highest point usually lies slightly past an instability. The datasets are Mo_sv and O, the cutoff is 520 eV, and the Gaussian smearing is 0.15 eV. The bicrystal's mesh is 7×7×1. Stresses are corrected for the basis's own (Pulay) stress, which was found from the bulk's energies, and is +0.0 GPa in r²SCAN. The k-points that are listed for the lattice's runs are counted before the crystal's symmetry reduced them. The paths have no spin. r²SCAN's highest point is also solved from a start with parallel moments on its transition metals, though a rough first run in PBEsol can remove weak ones.", "known_errors": "In our tests, other shaking and a finer k-mesh changed 15 strengths of six boundaries by a median 2%, but one by over 10% (Cu with Bi), and moved Cu's stresses before the peak by up to 9% of its strength, and Al's by about 5%. Merely rerunning an Ir boundary that rearranges changed its strength by up to 12%. Doubling the cell's narrow side lowered the strength of Mo's Σ5 (310) by 11%, and made the Σ3 (111) of Mo and W give way sooner too, but didn't change that of NiAl's Σ5 (310). A second code, our DFT code, with the unstretched cell's height and shear relaxed, gave seven r²SCAN strengths from 5% lower to 0.5% higher. ", "lab_check": "This sort passed its lab check, of the sign of a guest's effect in metals, but with no margin. By the median of two or three boundaries, r²SCAN had the right sign for 36 of 37 pairs of guest and metal that mechanical tests find embrittled, and for 4 of 6 that they find strengthened. Three of those six changes are within 2% of zero, and it wrongly has Th weaken Ir by about 30%. Two more pairs had too few values. Most of the measurements are loose, and the strengths' sizes are unchecked.", "doubts": ["Some of these results are doubtful; see the notes after them."], "the_clean_boundary": {"strain_percent_and_stress_GPa": {"r²SCAN": [[0.0, -0.2], [3.0, 8.6], [6.0, 16.3], [9.0, 22.5], [12.0, 27.7], [15.0, 31.8], [18.0, 35.0], [21.0, 37.5], [21.75, 38.0], [22.5, 25.9, "not fully relaxed"], [24.0, 26.2, "not fully relaxed"]], "PBEsol": [[0.0, -0.6], [3.0, 9.4], [6.0, 17.3], [9.0, 23.7], [12.0, 28.9], [15.0, 33.1], [18.0, 36.3], [21.0, 38.6], [22.5, 39.6], [23.25, 27.6, "not fully relaxed"], [24.0, 27.0, "not fully relaxed"]], "RPBE": [[0.0, -0.8], [3.0, 7.9], [6.0, 15.1], [9.0, 20.7], [12.0, 25.3], [15.0, 29.1], [18.0, 31.9], [21.0, 33.9], [21.75, 22.4, "not fully relaxed"], [22.5, 23.7, "not fully relaxed"], [24.0, 23.7, "not fully relaxed"]]}, "strength_GPa": {"r²SCAN": 38.0, "PBEsol": 39.6, "RPBE": 33.9}, "r²SCAN_at_the_highest_stress": {"mean_sideways_stress_GPa": 25.9, "shear_stress_on_the_plane_GPa": 0.0}, "r²SCAN_structures": {"most_stretched_bond": {"atoms": "Mo–Mo", "length_A": {"at_0_percent": 2.86, "at_the_highest_stress": 3.7}, "its_nearer_atom_from_a_boundary_A": 0.0}, "roomiest_hole": {"at_0_percent": {"radius_to_the_nearest_nucleus_A": 2.1, "that_atom's_first_distance_from_a_boundary_A": 2}, "at_the_highest_stress": {"radius_to_the_nearest_nucleus_A": 2.5, "that_atom's_first_distance_from_a_boundary_A": 0}, "at_24_percent_not_fully_relaxed": {"radius_to_the_nearest_nucleus_A": 3.1, "that_atom's_first_distance_from_a_boundary_A": 0}}, "largest_sideways_slip_between_neighbours_A": {"at_the_highest_stress": 0.3, "at_24_percent_not_fully_relaxed": 0.3}}}, "the_boundary_with_O": {"strain_percent_and_stress_GPa": {"r²SCAN": [[0.0, -5.8], [3.0, 5.8], [6.0, 14.8], [9.0, 18.6], [10.5, 20.5], [11.25, 21.3], [12.0, 13.5], [15.0, 11.8, "not fully relaxed"], [18.0, 10.8, "not fully relaxed"], [21.0, 10.7], [24.0, 16.7], [27.0, 21.9], [30.0, 26.5], [31.5, 28.5], [32.25, 29.3], [33.0, 17.3, "not fully relaxed"]], "PBEsol": [[0.0, -6.1], [3.0, 5.9], [6.0, 15.0], [9.0, 21.6], [12.0, 24.4], [12.75, 16.6, "not fully relaxed"], [13.5, 16.4, "not fully relaxed"], [15.0, 13.7, "not fully relaxed"], [18.0, 16.3, "not fully relaxed"], [21.0, 16.9, "not fully relaxed"], [24.0, 17.0], [27.0, 22.3], [30.0, 27.0], [31.5, 29.1], [32.25, 30.0], [33.0, 18.6, "not fully relaxed"]], "RPBE": [[0.0, -5.8], [3.0, 4.8], [6.0, 12.7], [9.0, 16.7], [9.75, 17.5], [10.5, 10.7, "not fully relaxed"], [12.0, 11.5, "not fully relaxed"], [15.0, 10.7, "not fully relaxed"], [18.0, 11.4, "not fully relaxed"], [21.0, 9.3], [24.0, 14.9], [27.0, 19.6], [30.0, 23.8], [30.75, 24.7], [31.5, 14.2, "not fully relaxed"], [33.0, 16.4, "not fully relaxed"]]}, "last_stress_before_it_first_gave_way_GPa": {"r²SCAN": 21.3, "PBEsol": 24.4, "RPBE": 17.5}, "strength_GPa": {"r²SCAN": 29.3, "PBEsol": 30.0, "RPBE": 24.7}, "r²SCAN_at_the_highest_stress": {"mean_sideways_stress_GPa": 18.4, "shear_stress_on_the_plane_GPa": 0.0}, "r²SCAN_structures": {"most_stretched_bond": {"atoms": "Mo–Mo", "length_A": {"at_0_percent": 2.92, "at_the_highest_stress": 6.73}, "its_nearer_atom_from_a_boundary_A": 0.0}, "roomiest_hole": {"at_0_percent": {"radius_to_the_nearest_nucleus_A": 1.9, "that_atom's_first_distance_from_a_boundary_A": 0}, "at_the_highest_stress": {"radius_to_the_nearest_nucleus_A": 2.7, "that_atom's_first_distance_from_a_boundary_A": 1}, "at_33_percent_not_fully_relaxed": {"radius_to_the_nearest_nucleus_A": 3.2, "that_atom's_first_distance_from_a_boundary_A": 0}}, "largest_sideways_slip_between_neighbours_A": {"at_the_highest_stress": 2.7, "at_33_percent_not_fully_relaxed": 2.8}}}, "result": {"strength_GPa": {"r²SCAN": 29.3, "PBEsol": 30.0, "RPBE": 24.7}, "change_from_the_clean_boundary_percent": {"r²SCAN": -22.8, "PBEsol": -24.1, "RPBE": -27.2}, "agreement": "The methods span 18% of the highest strength. In r²SCAN, PBEsol and RPBE it's weaker than the clean boundary. In r²SCAN, PBEsol and RPBE a boundary rearranged before its highest stress, so that comparison is less sure. In r²SCAN, PBEsol and RPBE that strength is of parted grains that only the guests hold. The boundary had first given way at no less than 21.3 GPa in r²SCAN, 24.4 GPa in PBEsol and 17.5 GPa in RPBE."}, "structure": {"about": "The bicrystal at its highest stress, relaxed in r²SCAN, in Cartesian Å. Its boundaries began near 0.5 and 0.0 of its height.", "cell": [[4.462, 0.0, 0.0], [2.231, 3.864, 0.0], [0.0, 0.0, 36.832]], "atoms": ["Mo 3.35 3.26 1.46", "Mo 1.12 1.93 2.65", "Mo 5.58 4.51 3.61", "Mo 3.35 3.22 4.61", "Mo 1.12 1.94 5.63", "Mo 5.58 4.51 6.62", "Mo 3.35 3.22 7.63", "Mo 1.12 1.93 8.64", "Mo 5.58 4.51 9.65", "Mo 3.35 3.22 10.67", "Mo 1.12 1.94 11.65", "Mo 5.58 4.51 12.68", "Mo 3.35 3.22 13.68", "Mo 1.12 1.93 14.63", "Mo 5.59 4.53 15.83", "Mo 3.36 0.66 19.88", "Mo 5.59 1.93 21.07", "Mo 1.13 -0.64 22.02", "Mo 3.36 0.65 23.02", "Mo 5.59 1.94 24.05", "Mo 1.13 -0.64 25.03", "Mo 3.36 0.65 26.05", "Mo 5.59 1.94 27.06", "Mo 1.13 -0.64 28.07", "Mo 3.36 0.65 29.09", "Mo 5.59 1.94 30.07", "Mo 1.12 -0.64 31.09", "Mo 3.36 0.65 32.09", "Mo 5.59 1.93 33.05", "Mo 1.13 -0.60 34.24", "O -1.10 0.67 17.85", "O 7.82 3.27 -0.56"]}, "notes_on_the_results": {"doubts": ["In r²SCAN, PBEsol and RPBE, the boundary with O has a step that didn't converge, so its highest stress is less sure.", "In r²SCAN, PBEsol and RPBE, the boundary with O had parted by its highest stress, with no bond left between the grains' own atoms, so that stress is what the guest's own bonds bear across the gap, and not what the intact boundary bore."]}, "run_times": ["r²SCAN stresses of the perfect crystal, for its lattice, in VASP (1 atoms): 112 s on 16 vCPUs (AMD EPYC).", "PBEsol stresses of the perfect crystal, for its lattice, in VASP (1 atoms): 44 s on 16 vCPUs (AMD EPYC).", "RPBE stresses of the perfect crystal, for its lattice, in VASP (1 atoms): 45 s on 16 vCPUs (Intel Xeon).", "r²SCAN relaxation in VASP, 27 runs (30 to 32 atoms): 906 to 5,942 s each on 32 vCPUs (AMD EPYC, Intel Xeon).", "r²SCAN single point from other starting moments in VASP, 2 runs (30 to 32 atoms): 1,950 to 2,101 s each on 32 vCPUs (AMD EPYC, Intel Xeon).", "PBEsol relaxation in VASP, 27 runs (30 to 32 atoms): 530 to 3,743 s each on 32 vCPUs (AMD EPYC, Intel Xeon).", "RPBE relaxation in VASP, 27 runs (30 to 32 atoms): 529 to 3,480 s each on 32 vCPUs (AMD EPYC, Intel Xeon)."]}